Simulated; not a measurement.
{"subject": "Segregation of O to the Σ11 (113)[1-10] symmetric tilt boundary of Au (fcc)", "series": ["Guests at the Σ11 (113)[1-10] symmetric tilt boundary of Au (fcc), in which the guest changes", "O at the grain boundaries of Au (fcc), in which the boundary changes", "O at the Σ11 (113)[1-10] symmetric tilt boundary of fcc metals, in which the host changes"], "method": "Plane-wave PAW r²SCAN, at a cutoff of 540 eV, with no spin–orbit coupling, zero-point energy or entropy. The periodic cell has 110 sites and one guest for every 0.71 nm² of the boundary, 8.7 Å from its images. Its size is fixed, and its second boundary, whose atoms are held, is 13.8 Å away. The learned potential PET-MAD proposed forms at the boundary from 47 starts. r²SCAN relaxed 7 of those forms, mostly the likeliest to be lowest. The perfect crystal, in a cell of 108 sites, was searched likewise. The starts had the guest both on sites and in holes, and an atom that it replaces goes to the perfect crystal. A guest beside a vacancy wasn't tried, and a large one may lie lower there. Relaxations ran to 0.015 eV/Å, looser than the program's default, on 6 k-points with a Gaussian smearing of 0.25 eV. Each energy is a single point on 29 k-points, at a smearing of 0.15 eV, with a search for lower electronic states, extrapolated to no smearing. In those the program solves a few k-points and interpolates to the rest, which isn't its default, and the search's trials take a coarser mesh. The other cells' meshes are about as dense. The other methods are such single points on r²SCAN's lowest structures, scaled to their own volume of Au: PBEsol (510 eV, lengths × 0.9893) and RPBE (510 eV, lengths × 1.0183). Neighbours are an element's atoms up to 1.25 times as far as its nearest. A segregation energy is a form's energy less that of the guest's lowest form in the perfect crystal, so a negative one means that the boundary binds it. Whether the guest would dissolve or precipitate isn't tested.", "known_errors": "In our tests on 14 cases in metals, twice the area moved the lowest segregation energy by 0.04 eV on average (6% of the mean size, and at most 0.20 eV), and the change in the work of separation by 0.05 eV on average (5% of the mean size, and at most 0.39 eV). Harder searches on other potentials found a form over 0.05 eV lower, in the bulk or at the boundary, in none of 40 random cases, and on the faces in 1 of 40.", "lab_check": "This sort missed its lab check, of segregation energies in metals. Differences between guests' enthalpies in one metal were off by 0.43 eV, or 139% of their measured size. The median of three of our higher-energy boundaries stood for a polycrystal. Ours is the lowest site's energy at 0 K, while a measurement is made hot, and averages over many sites.", "clean_boundary": {"method": "r²SCAN", "crystal": "fcc", "sigma": 11, "disorientation_deg": 50.48, "energy_J_m2": 0.129, "excess_volume_A": 0.14, "work_of_separation_J_m2": 2.0, "roomiest_hole_radius_A": 2.22, "roomiest_hole_radius_in_the_bulk_A": 2.06, "repeat_in_coincidence_cells": 1, "found_by": "A search of 3,383 trials on interatomic potentials, ranked by the learned PET-MAD, varied the grains' slide, the boundary's number of atoms and its repeat, at the crystal's composition. r²SCAN relaxed the lowest candidates, and this is the lowest of those that ended soundly, or the simplest that ties with it."}, "in_the_perfect_crystal": [{"form": "interstitial", "r²SCAN": {"nearest_site_of_the_clean_cell_A": 1.78, "guest_to_neighbours_A": {"Au": [2.14, 2.14, 2.14, 2.15]}, "guest_Voronoi_volume_A3": 13.9, "largest_move_of_the_host_A": 0.36, "guest_Bader_charge_e": -0.89}}, {"form": "in place of Au", "r²SCAN": {"site_without_the_guest": {"neighbours": "12 Au at a mean 2.92 Å", "Voronoi_volume_A3": 17.5}, "guest_off_that_site_A": 1.29, "guest_to_neighbours_A": {"Au": [2.16, 2.16, 2.16]}, "guest_Voronoi_volume_A3": 16.7, "largest_move_of_the_host_A": 0.18, "guest_Bader_charge_e": -0.84, "above_the_lowest_eV": 0.03}}], "at_the_boundary": [{"form": "interstitial, on the plane", "such_places_per_nm2": 7.09, "r²SCAN": {"nearest_site_of_the_clean_cell_A": 1.71, "guest_to_neighbours_A": {"Au": [2.18, 2.27, 2.27, 2.27, 2.27]}, "guest_Voronoi_volume_A3": 13.7, "largest_move_of_the_host_A": 0.47, "guest_Bader_charge_e": -0.89, "segregation_energy_eV": -0.32}}, {"form": "interstitial, 1.5 Å from the plane", "such_places_per_nm2": 14.18, "r²SCAN": {"nearest_site_of_the_clean_cell_A": 1.68, "guest_to_neighbours_A": {"Au": [2.13, 2.17, 2.17, 2.17]}, "guest_Voronoi_volume_A3": 14.5, "largest_move_of_the_host_A": 0.45, "guest_Bader_charge_e": -0.89, "segregation_energy_eV": -0.13}}, {"form": "interstitial, 2.0 Å from the plane", "such_places_per_nm2": 14.18, "r²SCAN": {"nearest_site_of_the_clean_cell_A": 1.64, "guest_to_neighbours_A": {"Au": [2.15, 2.15, 2.17, 2.21]}, "guest_Voronoi_volume_A3": 14.5, "largest_move_of_the_host_A": 0.52, "guest_Bader_charge_e": -0.88, "segregation_energy_eV": -0.11}}, {"form": "interstitial, 0.8 Å from the plane", "such_places_per_nm2": 14.18, "r²SCAN": {"nearest_site_of_the_clean_cell_A": 1.73, "guest_to_neighbours_A": {"Au": [2.16, 2.16, 2.17, 2.19]}, "guest_Voronoi_volume_A3": 14.2, "largest_move_of_the_host_A": 0.43, "guest_Bader_charge_e": -0.89, "segregation_energy_eV": -0.11}}, {"form": "interstitial, 3.4 Å from the plane", "such_places_per_nm2": 14.18, "r²SCAN": {"nearest_site_of_the_clean_cell_A": 1.77, "guest_to_neighbours_A": {"Au": [2.16, 2.16, 2.16, 2.16]}, "guest_Voronoi_volume_A3": 14.0, "largest_move_of_the_host_A": 0.39, "guest_Bader_charge_e": -0.89, "segregation_energy_eV": -0.08}}, {"form": "interstitial, on the plane", "such_places_per_nm2": 14.18, "r²SCAN": {"nearest_site_of_the_clean_cell_A": 1.78, "guest_to_neighbours_A": {"Au": [2.18, 2.21, 2.21, 2.6, 2.67, 2.68]}, "guest_Voronoi_volume_A3": 13.1, "largest_move_of_the_host_A": 0.4, "guest_Bader_charge_e": -0.87, "segregation_energy_eV": -0.04}}], "lowest_form": {"segregation_energy_eV": {"r²SCAN": -0.32, "PBEsol": -0.46, "RPBE": -0.25}, "agreement": "The methods agree on the sign. In r²SCAN, PBEsol and RPBE the boundary binds the guest. They span 0.21 eV, or 46% of the largest."}, "cohesion": {"method": "The cell is parted at the weakest cut that was found for the clean boundary (others may be as weak) by 13 Å of vacuum, with a dipole correction, and relaxed. The change in the work of separation is the guest's energy on the faces less that in its lowest form at the boundary (Rice and Wang's measure), so a positive one strengthens it and a negative one embrittles it. This is ideal brittle parting, with no plasticity, and it matters only as far as the guest gathers there. r²SCAN relaxed 3 of the potential's forms on the faces.", "lab_check": "This sort passed its lab check, of the sign of a guest's effect on cohesion in metals. Most of those measurements are loose, and the size of the change is unchecked.", "with_the_guest_in_its_lowest_form_on_or_just_under_either_face": {"form": "added, 1.3 Å beyond the outermost plane of a face", "r²SCAN": {"guest_to_neighbours_A": {"Au": [2.01, 2.01]}, "largest_move_of_the_host_A": 0.29, "guest_Bader_charge_e": -0.77, "change_in_work_function_eV": 0.67, "segregation_energy_eV": -1.19}, "change_in_work_of_separation_eV_per_guest": {"r²SCAN": -0.87, "PBEsol": -1.2, "RPBE": -1.01}, "at_this_coverage": {"r²SCAN": {"J_m2": -0.2, "percent_of_the_clean_work": -9.9}}, "agreement": "The methods agree on the sign. In r²SCAN, PBEsol and RPBE it lowers the work of separation of the boundary. They span 0.33 eV, or 27% of the largest."}, "with_the_guest_left_where_that_cut_finds_it": "the same form"}, "structure": {"about": "The lowest form at the boundary, relaxed in r²SCAN, in Å, from the guest outwards. The boundary is normal to z.", "cell": [[7.291, 4.836, 0.0], [-7.291, 4.836, 0.0], [0.0, 0.0, 27.644]], "atoms": "O 0.00 0.00 0.00; Au 0.00 -2.18 0.01; Au 1.68 0.54 -1.43; Au -1.68 0.54 -1.43; Au 1.68 0.53 1.44; Au -1.68 0.53 1.44; Au -2.93 -1.76 0.01; Au 2.93 -1.76 0.00; Au -1.48 3.08 0.01; Au 1.48 3.08 0.01; Au 1.44 -2.13 -2.52; Au -1.44 -2.13 -2.52; Au 1.44 -2.14 2.53; Au -1.44 -2.14 2.53; Au 0.00 2.61 -2.54; Au 0.00 2.61 2.54; Au 0.00 0.05 -3.79; Au 0.00 0.05 3.79; Au 4.46 0.49 1.39; Au -4.46 0.49 1.39; Au 4.47 0.49 -1.38; Au -4.47 0.49 -1.38; Au 0.00 -4.51 -1.42; Au 0.00 -4.51 1.42; Au 2.95 2.75 2.57; Au -2.95 2.75 2.57; Au 2.96 2.75 -2.56; Au -2.96 2.75 -2.56; Au 2.93 0.07 -3.88; Au -2.93 0.07 -3.88; Au 2.93 0.07 3.88; Au -2.94 0.07 3.88; Au 0.00 -2.55 -5.04; Au 0.00 -2.56 5.04; Au 1.46 2.26 -5.04; Au -1.46 2.26 -5.04; Au 1.45 2.26 5.05; Au -1.46 2.26 5.05; Au 2.91 -2.56 -5.06; Au -2.91 -2.56 -5.06; Au 2.91 -2.56 5.06; Au -2.91 -2.56 5.06; Au 1.45 -0.36 -6.32; Au 1.45 -0.37 6.32; Au -1.45 -0.36 -6.32; Au -1.45 -0.37 6.32; Au 5.84 0.05 -3.88; Au -5.85 0.05 -3.88; Au 5.84 0.05 3.89; Au -5.85 0.05 3.89; Au 4.37 -0.37 -6.33; Au -4.37 -0.37 -6.33; Au 4.37 -0.37 6.33; Au -4.37 -0.37 6.33; Au 0.00 1.84 7.53; Au 0.00 1.84 -7.53; Au 0.00 4.46 -6.34; Au 0.00 4.46 6.34; Au 1.45 -2.99 -7.53; Au 1.45 -3.00 7.53; Au -1.45 -2.99 -7.53; Au -1.46 -3.00 7.53; Au 2.91 1.84 7.53; Au -2.91 1.84 7.53; Au 2.91 1.84 -7.53; Au -2.92 1.84 -7.53; Au 0.00 -0.80 8.81; Au 0.00 -0.80 -8.81; Au 2.91 -0.81 8.81; Au -2.91 -0.81 8.81; Au 2.91 -0.80 -8.81; Au -2.92 -0.80 -8.81; Au 1.46 1.41 10.00; Au -1.46 1.41 10.00; Au 1.46 1.41 -10.00; Au -1.46 1.41 -10.00; Au 0.00 -3.43 10.00; Au 0.00 -3.43 -10.00; Au 5.83 -0.80 8.81; Au 5.83 -0.80 -8.81; Au -5.83 -0.80 8.81; Au -5.83 -0.80 -8.81; Au 4.37 1.41 9.99; Au -4.38 1.41 9.99; Au 4.37 1.41 -10.00; Au -4.38 1.41 -10.00; Au 1.46 -1.24 11.31; Au -1.46 -1.24 11.31; Au 1.46 -1.24 -11.32; Au -1.46 -1.24 -11.32; Au 0.00 3.60 11.31; Au 0.00 3.60 -11.31; Au 4.37 -1.23 11.31; Au -4.38 -1.23 11.31; Au 4.37 -1.23 -11.32; Au -4.38 -1.23 -11.32; Au 0.00 0.97 12.45; Au 0.00 0.97 -12.45; Au 2.91 0.97 12.45; Au -2.92 0.97 12.45; Au 2.91 0.97 -12.45; Au -2.92 0.97 -12.45; Au 1.46 -3.86 12.45; Au -1.46 -3.86 12.45; Au 1.46 -3.86 -12.45; Au -1.46 -3.86 -12.45; Au 0.00 -1.65 13.82; Au 2.91 -1.65 13.82; Au -2.92 -1.65 13.82; Au 1.46 3.19 13.82; Au -1.46 3.19 13.82"}, "run_times": ["relaxations with the learned potential PET-MAD, which propose the guest's sites, 4 runs (108 to 110 atoms): 130 to 175 s each on 16 vCPUs (AMD EPYC, Intel Xeon).", "r²SCAN relaxation, 4 runs (108 to 109 atoms): 201 to 401 s each on 8 vCPUs (Intel Xeon).", "r²SCAN single point, with a search for lower electronic states, in the DFT code, 4 runs (108 to 110 atoms): 205 to 999 s each on 16 vCPUs (AMD EPYC, Intel Xeon).", "PBEsol stresses of the perfect crystal, for its lattice, in the DFT code (1 atoms): 5 s on 16 vCPUs (AMD EPYC).", "PBEsol single point, with a search for lower electronic states, in the DFT code, 6 runs (108 to 111 atoms): 23 to 38 s each on one H100.", "RPBE stresses of the perfect crystal, for its lattice, in the DFT code (1 atoms): 8 s on 16 vCPUs (AMD EPYC).", "RPBE single point, with a search for lower electronic states, in the DFT code, 6 runs (108 to 111 atoms): 14 to 39 s each on one H100.", "r²SCAN relaxation, 9 runs (110 to 111 atoms): 145 to 573 s each on 16 vCPUs (AMD EPYC, Intel Xeon, Intel Xeon 6975P-C).", "r²SCAN relaxation, 6 runs (110 to 111 atoms): 14 to 27 s each on one H100.", "r²SCAN single point, with a search for lower electronic states, in the DFT code, 9 runs (110 to 111 atoms): 44 to 66 s each on one H100."]}